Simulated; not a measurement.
{"material": "amorphous Si₆₅Y₂₅La₁₀ oxynitride with 36% N", "family": "silicate, aluminate and oxynitride glasses", "design": {"Al": 0, "Mg": 0, "Sr": 0, "La": 10, "Y": 25, "Sc": 0, "Ta": 0, "Ti": 0, "nitrogen": 36}, "nominal_atomic_percent": {"Si": 25.52, "Y": 9.82, "La": 3.93, "O": 38.87, "N": 21.86}, "method": "One small cell of this glass, which a learned potential quenched from the melt. r²SCAN in the DFT code relaxed the atoms without spin, in a cell whose volume the potential had set, and HSE06 was run on the result. A gap lies between a cell's highest filled and lowest empty levels at Γ, so tail and defect states count. The formation energy is from the elements' crystals and O₂ and N₂ molecules, with no correction. The quench is many orders of magnitude faster than any real melt's, and the glass has no hydrogen or pores, so a deposited film may be denser or lighter. This composition may crystallise, unmix or lose nitrogen when it is really melted.", "check_against_measurements": "None of these values has been checked against measurements.", "atoms_in_the_cell": {"La": 3, "N": 17, "O": 31, "Si": 20, "Y": 8}, "shows_crystalline_order": false, "formation_energy_ev_per_atom": -2.52, "r2scan_gap_ev": 3.511, "hse06_gap_ev": 4.501, "relaxation": {"converged": true, "steps": 8, "energy_change_ev": -0.126, "largest_force_left_ev_per_angstrom": 0.032}, "structure_from_the_learned_potential": {"cubic_cell_side_angstrom": 10.148, "positions_angstrom": {"La": [[0.19, 8.8, 3.614], [9.469, 3.264, 0.525], [2.296, 7.245, 8.432]], "N": [[4.837, 2.879, 0.22], [8.539, 0.676, 6.167], [6.132, 9.408, 5.645], [7.113, 9.811, 0.644], [1.71, 2.107, 6.14], [5.149, 0.198, 3.063], [3.903, 1.807, 8.026], [7.913, 0.075, 3.508], [9.805, 9.905, 1.507], [8.744, 5.692, 7.103], [3.05, 4.682, 1.532], [2.501, 9.737, 4.145], [1.392, 3.904, 3.667], [7.292, 8.932, 8.057], [7.474, 2.822, 4.604], [6.639, 1.424, 8.507], [3.376, 1.997, 2.661]], "O": [[3.709, 3.969, 6.415], [1.496, 6.6, 2.83], [5.34, 4.387, 3.922], [9.934, 3.83, 5.804], [10.106, 8.108, 9.397], [1.207, 5.391, 7.781], [2.726, 7.149, 0.468], [5.123, 6.211, 6.943], [7.262, 4.545, 2.352], [1.409, 0.083, 9.394], [9.813, 6.209, 4.423], [8.437, 8.013, 5.657], [1.518, 2.604, 1.0], [7.872, 4.88, 9.912], [7.918, 1.952, 1.65], [9.992, 1.718, 4.165], [5.416, 5.504, 0.679], [7.324, 5.682, 4.828], [9.13, 0.458, 9.111], [6.333, 7.97, 3.391], [9.614, 3.316, 8.226], [2.87, 9.467, 7.059], [4.163, 1.527, 5.281], [4.056, 7.012, 2.684], [7.315, 7.059, 0.914], [9.813, 5.013, 1.935], [5.841, 3.778, 7.874], [0.817, 8.801, 5.926], [4.368, 9.493, 9.767], [3.776, 5.0, 8.914], [3.11, 7.368, 5.57]], "Si": [[0.804, 2.859, 4.935], [2.834, 6.38, 1.871], [6.326, 9.49, 3.964], [0.028, 9.621, 10.043], [7.645, 9.312, 6.404], [0.49, 5.345, 3.248], [7.021, 5.478, 1.009], [4.214, 4.477, 0.288], [7.459, 0.085, 9.195], [8.413, 1.372, 4.565], [6.946, 4.314, 3.997], [10.063, 4.611, 7.288], [3.684, 0.762, 3.83], [2.324, 3.271, 2.293], [8.618, 6.385, 5.576], [3.343, 2.351, 6.471], [4.595, 4.819, 7.474], [2.46, 8.833, 5.579], [5.313, 2.428, 8.776], [8.186, 0.327, 1.763]], "Y": [[8.262, 6.999, 8.963], [0.623, 0.484, 7.226], [5.697, 2.374, 2.411], [3.121, 1.085, 0.198], [7.786, 2.86, 7.015], [4.958, 9.866, 7.584], [5.402, 8.356, 1.312], [5.002, 6.607, 4.664]]}}, "structure_relaxed_by_dft": {"cubic_cell_side_angstrom": 10.148, "positions_angstrom": {"La": [[0.215, 8.834, 3.606], [9.452, 3.236, 0.517], [2.222, 7.233, 8.446]], "N": [[4.837, 2.868, 0.24], [8.546, 0.676, 6.15], [6.124, 9.421, 5.636], [7.171, 9.739, 0.623], [1.712, 2.127, 6.115], [5.16, 0.227, 3.085], [3.896, 1.805, 8.037], [7.932, 0.066, 3.492], [9.844, 9.934, 1.497], [8.789, 5.767, 7.104], [3.06, 4.688, 1.539], [2.51, 9.714, 4.165], [1.382, 3.929, 3.648], [7.315, 8.934, 8.043], [7.45, 2.802, 4.576], [6.62, 1.401, 8.521], [3.354, 1.999, 2.688]], "O": [[3.723, 3.967, 6.415], [1.508, 6.619, 2.797], [5.337, 4.393, 3.948], [9.941, 3.877, 5.791], [10.108, 8.121, 9.397], [1.181, 5.315, 7.89], [2.777, 7.188, 0.474], [5.133, 6.198, 6.952], [7.252, 4.514, 2.348], [1.415, 0.071, 9.369], [9.827, 6.23, 4.399], [8.432, 8.025, 5.615], [1.507, 2.623, 1.007], [7.856, 4.87, 9.91], [7.893, 1.922, 1.626], [10.001, 1.749, 4.17], [5.421, 5.5, 0.677], [7.347, 5.672, 4.827], [9.137, 0.478, 9.105], [6.328, 7.986, 3.385], [9.524, 3.314, 8.197], [2.871, 9.427, 7.068], [4.163, 1.493, 5.314], [4.077, 7.018, 2.686], [7.324, 7.035, 0.932], [9.812, 5.045, 1.902], [5.834, 3.765, 7.903], [0.815, 8.783, 5.942], [4.384, 9.532, 9.787], [3.779, 4.99, 8.92], [3.081, 7.328, 5.576]], "Si": [[0.805, 2.903, 4.925], [2.858, 6.386, 1.869], [6.339, 9.498, 3.96], [0.031, 9.645, 10.028], [7.634, 9.308, 6.385], [0.487, 5.374, 3.211], [7.025, 5.458, 1.014], [4.217, 4.466, 0.295], [7.478, 0.074, 9.19], [8.428, 1.379, 4.537], [6.943, 4.318, 3.996], [10.029, 4.613, 7.3], [3.68, 0.757, 3.847], [2.315, 3.28, 2.292], [8.64, 6.402, 5.559], [3.347, 2.352, 6.475], [4.603, 4.815, 7.482], [2.454, 8.801, 5.593], [5.306, 2.422, 8.801], [8.207, 0.31, 1.751]], "Y": [[8.25, 7.026, 8.997], [0.644, 0.484, 7.201], [5.678, 2.381, 2.431], [3.098, 1.076, 0.217], [7.731, 2.797, 7.005], [4.942, 9.877, 7.6], [5.417, 8.341, 1.302], [4.981, 6.621, 4.668]]}}, "run_times": ["a learned potential's quench at 7 K/ps in LAMMPS, 4 melts to a run, 4 runs (397 to 400 atoms): 3,405 to 3,436 s each on 4 vCPUs (AMD EPYC).", "a learned potential's quench of 6 small cells in LAMMPS (79 atoms): 162 s on 4 vCPUs (AMD EPYC).", "r²SCAN relaxation, 6 runs (79 atoms): 19 to 57 s each on 16 vCPUs (AMD EPYC).", "r²SCAN single point, 6 runs (79 atoms): 6 to 9 s each on 16 vCPUs (AMD EPYC).", "HSE06 single point, 6 runs (79 atoms): 12 to 19 s each on 16 vCPUs (AMD EPYC, Intel Xeon)."]}